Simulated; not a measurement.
{"material": "MoPt2", "structure_type": "space group Immm", "space_group": "Immm (71)", "method": "Plane-wave PAW DFT, on a perfect, fully ordered crystal. r²SCAN, PBEsol and RPBE each relaxed it at 0 K within its space group, and searched its primitive cell for a lower electronic or magnetic state. Each keeps its own lattice. The main method is r²SCAN, whose lattice and moments any further method takes, with no such search. Spin–orbit coupling is left out unless it's named. The values are thermal means at 295 K over the interpolated bands' Fermi surface, of both spins. ρλ is the resistivity times the mean free path if every state has the same path, and at equal specularity and reflection a lower one usually means that walls and grain boundaries cost less. Its mean is that of the mean conductivity. The ballistic conductance is per area of the named plane. Sheets are counted in the double-zone scheme where the space group sticks bands together. A separate HSE06 run did search for a lower state, and the doubts give its result. These values have no lab check of their own.", "conventional_cell_by_method": {"r²SCAN": {"a_A": 2.76, "b_A": 3.9544, "c_A": 8.3083}, "PBEsol": {"a_A": 2.746, "b_A": 3.9318, "c_A": 8.2628}, "RPBE": {"a_A": 2.794, "b_A": 3.9914, "c_A": 8.4025}}, "primitive_cell_in_r²SCAN": {"vectors_A": [[-1.38, 1.9772, 4.1542], [1.38, -1.9772, 4.1542], [1.38, 1.9772, -4.1542]], "fractional_sites": [["Mo", 0.0, 0.0, 0.0], ["Pt", 0.3367, 0.3367, 0.0], ["Pt", 0.6633, 0.6633, 0.0]]}, "doubts": ["Some of these results are doubtful; see the notes after them."], "by_method": {"r²SCAN": {"rho_lambda_1e-16_ohm_m2": {"along a": 5.05, "along b": 10.7, "along c": 15.1, "mean": 8.4}, "ballistic_conductance_1e15_S_m2": {"(001)": 0.611, "(100)": 1.23, "(010)": 0.762, "(110)": 1.09, "(101)": 1.19, "(011)": 0.733, "(111)": 1.07, "mean over all planes": 0.893}, "area_of_both_spins_per_A2": 36.4, "mean_speed_1e5_m_s": 6.33, "states_per_eV_and_atom": 0.602}, "PBEsol": {"rho_lambda_1e-16_ohm_m2": {"along a": 4.98, "along b": 10.6, "along c": 14.7, "mean": 8.26}, "ballistic_conductance_1e15_S_m2": {"(001)": 0.628, "(100)": 1.25, "(010)": 0.772, "(110)": 1.11, "(101)": 1.21, "(011)": 0.744, "(111)": 1.08, "mean over all planes": 0.908}, "area_of_both_spins_per_A2": 37.0, "mean_speed_1e5_m_s": 6.2, "states_per_eV_and_atom": 0.614}, "RPBE": {"rho_lambda_1e-16_ohm_m2": {"along a": 5.2, "along b": 10.9, "along c": 15.4, "mean": 8.59}, "ballistic_conductance_1e15_S_m2": {"(001)": 0.601, "(100)": 1.2, "(010)": 0.748, "(110)": 1.06, "(101)": 1.16, "(011)": 0.72, "(111)": 1.04, "mean over all planes": 0.873}, "area_of_both_spins_per_A2": 35.6, "mean_speed_1e5_m_s": 5.79, "states_per_eV_and_atom": 0.665}, "r²SCAN with spin–orbit coupling": {"rho_lambda_1e-16_ohm_m2": {"along a": 5.21, "along b": 11.6, "along c": 17.6, "mean": 8.95}, "ballistic_conductance_1e15_S_m2": {"(001)": 0.538, "(100)": 1.18, "(010)": 0.715, "(110)": 1.04, "(101)": 1.14, "(011)": 0.683, "(111)": 1.01, "mean over all planes": 0.838}, "area_of_both_spins_per_A2": 34.1, "mean_speed_1e5_m_s": 5.88, "states_per_eV_and_atom": 0.613}, "LAK": {"rho_lambda_1e-16_ohm_m2": {"along a": 5.05, "along b": 11.0, "along c": 15.1, "mean": 8.44}, "ballistic_conductance_1e15_S_m2": {"(001)": 0.604, "(100)": 1.23, "(010)": 0.752, "(110)": 1.09, "(101)": 1.19, "(011)": 0.722, "(111)": 1.06, "mean over all planes": 0.888}, "area_of_both_spins_per_A2": 36.2, "mean_speed_1e5_m_s": 6.45, "states_per_eV_and_atom": 0.591}, "TASK": {"rho_lambda_1e-16_ohm_m2": {"along a": 5.09, "along b": 10.5, "along c": 15.0, "mean": 8.37}, "ballistic_conductance_1e15_S_m2": {"(001)": 0.616, "(100)": 1.22, "(010)": 0.772, "(110)": 1.09, "(101)": 1.18, "(011)": 0.743, "(111)": 1.07, "mean over all planes": 0.896}, "area_of_both_spins_per_A2": 36.5, "mean_speed_1e5_m_s": 6.62, "states_per_eV_and_atom": 0.578}, "HSE06": {"rho_lambda_1e-16_ohm_m2": {"along a": 5.15, "along b": 10.7, "along c": 16.5, "mean": 8.62}, "ballistic_conductance_1e15_S_m2": {"(001)": 0.571, "(100)": 1.2, "(010)": 0.76, "(110)": 1.07, "(101)": 1.16, "(011)": 0.722, "(111)": 1.04, "mean over all planes": 0.87}, "area_of_both_spins_per_A2": 35.5, "mean_speed_1e5_m_s": 7.36, "states_per_eV_and_atom": 0.512}}, "mean_rho_lambda": {"range_across_methods_as_percent_of_their_mean": 8.1, "over_copper's_in_the_same_functional": {"r²SCAN": 1.28, "PBEsol": 1.27, "RPBE": 1.24, "r²SCAN with spin–orbit coupling": 1.36, "LAK": 1.28, "TASK": 1.27, "HSE06": 1.31}}, "sheets_in_r²SCAN_at_0_K_with_at_least_1_percent_of_the_area": [{"copies": 1, "form": "open", "percent_of_the_area": 40.0, "mean_speed_1e5_m_s": 7.03}, {"copies": 1, "form": "open", "percent_of_the_area": 39.0, "mean_speed_1e5_m_s": 5.27}, {"copies": 1, "form": "open", "percent_of_the_area": 16.0, "mean_speed_1e5_m_s": 6.68}, {"copies": 2, "form": "closed, around holes", "percent_of_the_area": 5.3, "mean_speed_1e5_m_s": 7.62}], "percent_of_the_projected_states_within_0.1_eV_of_the_Fermi_level_in_r²SCAN": {"Mo s": 3, "Mo p": 1, "Mo d": 53, "Pt s": 2, "Pt p": 3, "Pt d": 38}, "notes_on_the_results": {"doubts": ["Its lattice has imaginary harmonic phonons at 295 K in r²SCAN, RPBE and r²SCAN with spin–orbit coupling, of up to 11i meV. Whether the real crystal keeps this structure wasn't calculated.", "In HSE06 the program warned of a possible lower state, with a gap or unpaired spins, though true metals can get that warning too. A search of the primitive cell found none."]}, "run_times": ["r²SCAN relaxation of the crystal, with a search for lower electronic states, in the DFT code (3 atoms): 952 s on 32 vCPUs (Intel Xeon).", "PBEsol relaxation of the crystal, with a search for lower electronic states, in the DFT code (3 atoms): 328 s on 32 vCPUs (Intel Xeon).", "RPBE relaxation of the crystal, with a search for lower electronic states, in the DFT code (3 atoms): 221 s on 32 vCPUs (AMD EPYC).", "r²SCAN Fermi surface, in the DFT code (3 atoms): 85 s on 16 vCPUs (Intel Xeon 6975P-C).", "PBEsol Fermi surface, in the DFT code (3 atoms): 31 s on 16 vCPUs (Intel Xeon 6975P-C).", "RPBE Fermi surface, in the DFT code (3 atoms): 31 s on 16 vCPUs (Intel Xeon Platinum 8375C).", "r²SCAN with spin–orbit coupling Fermi surface, in the DFT code (3 atoms): 87 s on 16 vCPUs (AMD EPYC).", "LAK Fermi surface, in the DFT code (3 atoms): 76 s on 16 vCPUs (Intel Xeon Platinum 8259CL).", "TASK Fermi surface, in the DFT code (3 atoms): 72 s on 16 vCPUs (Intel Xeon).", "HSE06 Fermi surface, in the DFT code (3 atoms): 140 s on 16 vCPUs (Intel Xeon).", "HSE06 Fermi surface after a search for lower electronic states, in the DFT code (3 atoms): 347 s on 16 vCPUs (Intel Xeon 6975P-C)."]}